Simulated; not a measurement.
{"property": "local vibrational modes of a defect", "host": "bixbyite Y₂O₃", "formula": "Y2O3", "defect": "N on a site of O paired with N on a site of O", "symbol": "N_O–N_O", "charge": "+4", "space_group_of_the_host": "Ia-3", "series": ["Local modes of N on a site of O paired with another defect, in bixbyite Y₂O₃", "Local modes of N_O–N_O in bixbyite Y₂O₃, by charge", "Local modes of N_O–N_O(+4) across hosts"], "method": "Every value is calculated by DFT, and not measured, in the plane-wave PAW program VASP 6.6.1, and is in the meta-GGA r²SCAN unless it's under another method's name. The cell has 80 sites, on the lattice of r²SCAN in our DFT code, with one mean-value k-point, a cutoff of 500 eV and the PAW files N_GW_new, O_GW_new and Y_sv. Its charge has a uniform background, and its forces no correction for that. Each run began with a rough one in PBEsol, from neutral atoms, whose mismatch in charge can set off a BRMIX warning there. The form and spin that it starts from were the lowest at this charge in HSE06, in a search of many sites, shapes and spins in our DFT code, on an earlier build, in which this charge is stable for some Fermi levels. That leaves out states whose carrier spreads into the host's bands. Such a search misses a lower form in about 4% of cases. r²SCAN relaxed that start, and moved each light atom (N#2 and N#1) by ±0.02 Å along three axes. The other force constants began as the perfect supercell's in r²SCAN, with guessed springs for new bonds. Those that a local mode needs were then calculated, by further moves along it, until at least 95% of it lay along calculated moves. That analysis is by our own code. To compare methods, the screened hybrid HSE06 and the GGAs PBEsol and RPBE were each set to relax the defect in that cell, and to move it there along the highest of those modes, up to three (only the highest of a degenerate set), allowing for a small change in their shape. All keep that one lattice. Each method's own would change its values. There is no dispersion term, spin–orbit coupling, temperature or zero-point expansion of the lattice.", "lab_check": "For modes of heavier atoms, r²SCAN passed a check against 45 measured lines in semiconductors, with none in an oxide. It found no mode for one. Its harmonic values of the rest were 2.0% off on average and 9% at worst, and its changes between defects in one host were 8% off, with the right sign in 269 of the 270 that were over 3%. HSE06 was about 2% off, and PBEsol and RPBE 3 to 4% too low. Over both H and heavier atoms, 45 isotope shifts were 4.6% off. Most of the measured lines were read in abstracts, reviews and tables, and no mode in a gap of the host's bands was among them.", "known_error": "In 95 defects in oxides, nitrides and other crystals with wide gaps, a cell of about twice this size changed local modes by 0.5% on average and 2.6% at most, but for one that relaxed otherwise. A 2×2×2 k-mesh changed those of about 120 defects by 0.2% on average and 3% at most. Harder PAW files at 950 eV changed 115 defects' modes by 0.5% on average and 7% at most. Moving every atom changed three defects' by at most 0.2%. A mode near a band's edge can count as local in one cell and not in another, and one can be missed if it's weakly localised, above all in a gap, or if it lies mostly on a displaced neighbour. Under 1,000 cm⁻¹ HSE06's values, which come from its forces, are now and then rough. ", "definitions": "A local mode here lies outside the perfect crystal's phonon bands (over 1% above their top, or in a gap and 2.5% clear of them), and has at least 30% of its kinetic energy on the light atoms and their neighbours. The defect's other atoms may have modes of their own, which are given apart, and only where they were calculated and lie over 2% above the bands. The point group is that of the atoms within about 3 Å of the defect, to 0.05 Å. Modes that it makes degenerate are given as one, at their mean, since the cell's shape and its k-points can split them, and can lower the point group too. Wavenumbers are harmonic unless they're called anharmonic, and are for each element's commonest isotope. Whether a mode shows in infrared absorption or Raman scattering isn't calculated. A light atom's force constants and own wavenumbers are with every other atom held, along its three principal axes, and aren't lines of a spectrum. Its quartiles are those of the wavenumbers among which its kinetic energy along that axis is shared once all atoms move. Inside the host's bands these are rough, since they rest mostly on the perfect crystal's force constants, and are no sharp lines. A small v is a vacancy.", "structure_in_r²SCAN": {"shape": "One N lies between the sites, with 1 N at 1.12 Å, 1 O at 2.18 Å and 3 Y at 2.66 to 2.72 Å. One N lies 0.64 Å from a 4-fold site of O, with 1 N at 1.12 Å, 4 Y at 2.54 to 3.07 Å and 5 O at 2.60 to 3.23 Å. A 4-fold site of O is empty, 2.08 Å from the N and 2.90 Å from the N. Those two atoms are 1.12 Å apart.", "point_group": "C1", "atoms_Å": {"N#1": "0.000 0.000 0.000", "N#2": "1.065 0.224 -0.280", "Y#3": "0.793 2.397 0.999", "Y#4": "0.456 -0.978 -2.490", "Y#5": "-2.239 -1.275 0.650", "Y#6": "3.383 -0.570 0.897", "Y#7": "2.960 1.922 -1.992"}, "largest_force_left_eV/Å": 0.009}, "electrons_in_r²SCAN": {"net_spin_μB": 0, "least_gap_within_one_spin_at_the_k_point_eV": 1.75, "energies_of_other_net_spins_above_it_unrelaxed_eV": {"2 μB": 2.27}}, "top_of_the_host's_phonon_bands_in_r²SCAN": "619 cm⁻¹, from the force constants of a perfect cell of 160 sites. Those lack the long-range field of the longest longitudinal optical waves, which may lie higher, or in a gap. Without that field a gap among the optical bands can also close, and a mode in it then isn't listed.", "local_modes": [{"r²SCAN_wavenumber_cm⁻¹": 2163, "degeneracy": 1, "lies": "249% above the host's phonon bands", "motion": "It mainly stretches N#2–N#1.", "shares_of_its_kinetic_energy": {"N#1": 0.5, "N#2": 0.5}, "moves_for_a_longest_of_1": {"N#1": "-0.95 -0.17 0.27", "N#2": "0.94 0.19 -0.26"}, "changes_of_bonds_with_those_moves": {"N#1–N#2": 1.99, "N#2–Y#6": -0.64, "N#2–Y#7": -0.83, "N#1–Y#5": -0.95, "N#1–Y#4": 0.35, "N#1–Y#3": 0.33}, "direction_of_N#1's_move": "19° from a ⟨100⟩ direction", "isotopes_in_r²SCAN": [{"change": "¹⁵N in place of ¹⁴N at N#2 and N#1", "wavenumber_cm⁻¹": 2090, "shift_cm⁻¹": -73.1}], "by_method_cm⁻¹": {"r²SCAN": 2163, "HSE06": 2331, "PBEsol": 2061, "RPBE": 2064}, "methods'_range_as_%_of_their_mean": 12.5}], "light_atoms_in_r²SCAN": [{"atom": "N#2", "neighbours_Å": {"N#1": 1.124, "Y#3": 2.537, "Y#4": 2.588, "Y#6": 2.718, "Y#7": 3.067}, "principal_axes": [{"axis": "-0.95 -0.19 0.25", "force_constant_eV/Å²": 120.6, "own_wavenumber_cm⁻¹": 1530, "quartiles_cm⁻¹": [160, 450, 2160]}, {"axis": "0.01 0.78 0.62", "force_constant_eV/Å²": 7.63, "own_wavenumber_cm⁻¹": 385, "quartiles_cm⁻¹": [330, 410, 440]}, {"axis": "-0.32 0.59 -0.74", "force_constant_eV/Å²": 1.51, "own_wavenumber_cm⁻¹": 171, "quartiles_cm⁻¹": [140, 150, 180]}]}, {"atom": "N#1", "neighbours_Å": {"N#2": 1.124, "Y#5": 2.657, "Y#4": 2.714, "Y#3": 2.716}, "principal_axes": [{"axis": "-0.95 -0.17 0.27", "force_constant_eV/Å²": 122.0, "own_wavenumber_cm⁻¹": 1539, "quartiles_cm⁻¹": [160, 2160, 2160]}, {"axis": "0.06 0.74 0.67", "force_constant_eV/Å²": 6.43, "own_wavenumber_cm⁻¹": 353, "quartiles_cm⁻¹": [310, 340, 400]}, {"axis": "-0.31 0.65 -0.69", "force_constant_eV/Å²": 1.51, "own_wavenumber_cm⁻¹": 171, "quartiles_cm⁻¹": [120, 160, 190]}]}], "bonds_by_method_Å": {"N#1–N#2": {"r²SCAN": 1.124, "HSE06": 1.109, "PBEsol": 1.14, "RPBE": 1.139}}, "host_crystal": {"primitive_cell_Å": ["5.3045 5.3045 5.3045", "5.3045 -5.3045 -5.3045", "-5.3045 5.3045 -5.3045"], "supercell_matrices": {"80 sites": [[1, 0, 1], [0, 1, 1], [-1, -1, 0]]}}, "run_times": ["r²SCAN relaxation, force constants and local modes, in VASP, in the small cell (80 atoms): 3,083 s on 16 vCPUs (AMD EPYC).", "HSE06 relaxation and displacements, in VASP, in the small cell (80 atoms): 4,887 s on 32 vCPUs (AMD EPYC).", "PBEsol relaxation and displacements, in VASP, in the small cell (80 atoms): 686 s on 16 vCPUs (AMD EPYC).", "RPBE relaxation and displacements, in VASP, in the small cell (80 atoms): 521 s on 16 vCPUs (Intel Xeon).", "r²SCAN single point at another spin, in VASP, in the small cell (80 atoms): 304 s on 16 vCPUs (Intel Xeon)."]}